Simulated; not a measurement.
{"series": "Selective deposition: each precursor on a layer of SiMe₃(OMe) [methoxytrimethylsilane] on bare Ru(0001)", "what_changes": "the precursor", "about": "These values are gathered from the members' own records, and the series may have further members that aren't given here. A pair of members is compared in the methods that have both. The methods disagree on it if two put it in opposite orders, each by more than any stated margin, and it's otherwise too close to tell if one is within that margin. Signs are counted likewise. A percentage is null where the mean size is within the margin. Agreement between methods doesn't show that they're right.", "quantities": [{"quantity": "the whole precursor's adsorption energy on the full layer, in eV", "methods_and_checks": ["Plane-wave PAW DFT on slabs in the DFT code. Learned potentials proposed the structures, r²SCAN+rVV10 converged them, and any other method is a single point on those. Energies have no zero-point terms. Each member has the fastest of its searched reactions, by transition-state theory at 250 °C and 10 Pa, so the sort can change along the series. A product can fall back until its by-product leaves, or until a further step uses it up, which is assumed to take a second. An H atom that splits off an arriving molecule on a metal is assumed not to return. The layer is one packing in a small periodic cell, on an ideal slab, and a missing molecule repeats in every cell. A real layer has a range of gaps, and boundaries and dirt, and can spread aside to make room. A co-reactant can also change it, as by hydrolysing a silane's remaining ligands. So these numbers don't say whether a real film grows. No barrier in a layer has been checked against a measurement. Forty cases on layers were searched again, from another seed and with twice the effort. In r²SCAN+rVV10, 76 bound states moved by 0.06 eV on average (5% of the binding), and three were lower by 0.2 to 0.9 eV. 126 reactions' tops moved by 0.15 eV (13% of their mean distance from the gas's level): 12 were lower by 0.2 to 1.3 eV, and 14 higher by 0.2 to 1.0. So the fastest rate at 250 °C moved over a hundredfold on 17 of 75 faces. Both searches share their potentials and their rules for sites, and can miss the same path. These are calculated steps on ideal slabs, and no forecast of whether or where a film grows, even where the methods agree. A rule that we built on such steps called 22 of 50 published cases of selective deposition rightly (44%), where always saying “no selectivity” gets 25."], "members": [{"member": "Hf(NMe₂)₄ [tetrakis(dimethylamido)hafnium]", "r²SCAN+rVV10": -0.74, "rev-vdW-DF2": -0.6, "optB88-vdW": -0.89}]}, {"quantity": "the energy of the fastest reaction's top on the full layer, from the reactants, in eV", "methods_and_checks": ["Plane-wave PAW DFT on slabs in the DFT code. Learned potentials proposed the structures, r²SCAN+rVV10 converged them, and any other method is a single point on those. Energies have no zero-point terms. Each member has the fastest of its searched reactions, by transition-state theory at 250 °C and 10 Pa, so the sort can change along the series. A product can fall back until its by-product leaves, or until a further step uses it up, which is assumed to take a second. An H atom that splits off an arriving molecule on a metal is assumed not to return. The layer is one packing in a small periodic cell, on an ideal slab, and a missing molecule repeats in every cell. A real layer has a range of gaps, and boundaries and dirt, and can spread aside to make room. A co-reactant can also change it, as by hydrolysing a silane's remaining ligands. So these numbers don't say whether a real film grows. No barrier in a layer has been checked against a measurement. Forty cases on layers were searched again, from another seed and with twice the effort. In r²SCAN+rVV10, 76 bound states moved by 0.06 eV on average (5% of the binding), and three were lower by 0.2 to 0.9 eV. 126 reactions' tops moved by 0.15 eV (13% of their mean distance from the gas's level): 12 were lower by 0.2 to 1.3 eV, and 14 higher by 0.2 to 1.0. So the fastest rate at 250 °C moved over a hundredfold on 17 of 75 faces. Both searches share their potentials and their rules for sites, and can miss the same path. These are calculated steps on ideal slabs, and no forecast of whether or where a film grows, even where the methods agree. A rule that we built on such steps called 22 of 50 published cases of selective deposition rightly (44%), where always saying “no selectivity” gets 25."], "members": [{"member": "Hf(NMe₂)₄ [tetrakis(dimethylamido)hafnium]", "note": "Hf(NMe₂)₄ → C₈H₂₃HfN₄* + H*, by C–H scission.", "r²SCAN+rVV10": 0.18, "rev-vdW-DF2": 0.47, "optB88-vdW": 0.13}]}, {"quantity": "the whole precursor's adsorption energy on the layer with one molecule missing, in eV", "methods_and_checks": ["Plane-wave PAW DFT on slabs in the DFT code. Learned potentials proposed the structures, r²SCAN+rVV10 converged them, and any other method is a single point on those. Energies have no zero-point terms. Each member has the fastest of its searched reactions, by transition-state theory at 250 °C and 10 Pa, so the sort can change along the series. A product can fall back until its by-product leaves, or until a further step uses it up, which is assumed to take a second. An H atom that splits off an arriving molecule on a metal is assumed not to return. The layer is one packing in a small periodic cell, on an ideal slab, and a missing molecule repeats in every cell. A real layer has a range of gaps, and boundaries and dirt, and can spread aside to make room. A co-reactant can also change it, as by hydrolysing a silane's remaining ligands. So these numbers don't say whether a real film grows. No barrier in a layer has been checked against a measurement. Forty cases on layers were searched again, from another seed and with twice the effort. In r²SCAN+rVV10, 76 bound states moved by 0.06 eV on average (5% of the binding), and three were lower by 0.2 to 0.9 eV. 126 reactions' tops moved by 0.15 eV (13% of their mean distance from the gas's level): 12 were lower by 0.2 to 1.3 eV, and 14 higher by 0.2 to 1.0. So the fastest rate at 250 °C moved over a hundredfold on 17 of 75 faces. Both searches share their potentials and their rules for sites, and can miss the same path. These are calculated steps on ideal slabs, and no forecast of whether or where a film grows, even where the methods agree. A rule that we built on such steps called 22 of 50 published cases of selective deposition rightly (44%), where always saying “no selectivity” gets 25."], "members": [{"member": "Hf(NMe₂)₄ [tetrakis(dimethylamido)hafnium]", "r²SCAN+rVV10": -1.67, "rev-vdW-DF2": -0.93, "optB88-vdW": -1.13}]}, {"quantity": "the energy of the fastest reaction's top on the layer with one molecule missing, from the reactants, in eV", "methods_and_checks": ["Plane-wave PAW DFT on slabs in the DFT code. Learned potentials proposed the structures, r²SCAN+rVV10 converged them, and any other method is a single point on those. Energies have no zero-point terms. Each member has the fastest of its searched reactions, by transition-state theory at 250 °C and 10 Pa, so the sort can change along the series. A product can fall back until its by-product leaves, or until a further step uses it up, which is assumed to take a second. An H atom that splits off an arriving molecule on a metal is assumed not to return. The layer is one packing in a small periodic cell, on an ideal slab, and a missing molecule repeats in every cell. A real layer has a range of gaps, and boundaries and dirt, and can spread aside to make room. A co-reactant can also change it, as by hydrolysing a silane's remaining ligands. So these numbers don't say whether a real film grows. No barrier in a layer has been checked against a measurement. Forty cases on layers were searched again, from another seed and with twice the effort. In r²SCAN+rVV10, 76 bound states moved by 0.06 eV on average (5% of the binding), and three were lower by 0.2 to 0.9 eV. 126 reactions' tops moved by 0.15 eV (13% of their mean distance from the gas's level): 12 were lower by 0.2 to 1.3 eV, and 14 higher by 0.2 to 1.0. So the fastest rate at 250 °C moved over a hundredfold on 17 of 75 faces. Both searches share their potentials and their rules for sites, and can miss the same path. These are calculated steps on ideal slabs, and no forecast of whether or where a film grows, even where the methods agree. A rule that we built on such steps called 22 of 50 published cases of selective deposition rightly (44%), where always saying “no selectivity” gets 25."], "members": [{"member": "Hf(NMe₂)₄ [tetrakis(dimethylamido)hafnium]", "note": "Hf(NMe₂)₄ → C₈H₂₃HfN₄* + H*, by C–H scission. Somewhere on its path inhibitors have moved across the face, with no barrier calculated for that.", "r²SCAN+rVV10": -1.37, "rev-vdW-DF2": -0.66, "optB88-vdW": -0.69}]}]}